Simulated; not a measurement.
{"formula": "Ca2Ag3AlGe4", "space_group": "P-4m2", "property": "Bader charges", "method": {"name": "r²SCAN, with Bader's analysis of the density", "program": "our DFT code", "known_error": "In our tests on over 100 crystals, our DFT code's and VASP's mean charges of an element differed by 0.01 e in the median, and by about 0.3 e at most, in perchlorates, where our DFT code's match a calculation with all the electrons."}, "notes": ["Sites are numbered by element in the order of the structure's list, and are given only where an element's atoms differ by 0.05 e or more.", "A Bader charge is not an oxidation state: in a salt it's usually smaller, and in an alloy it also counts how the atoms share the space.", "Our own script averages the atoms' charges, and gives any maximum of the density on a bond between two like atoms of a non-metal or metalloid to those atoms.", "Electrons between the atoms, as in an electride, count as an atom's unless the density has a maximum there."], "values": {"mean_charges_e": {"Ca": 1.44, "Ag": -0.49, "Al": 1.57, "Ge": -0.74}, "charges_of_unlike_sites_e": {"Ag1": -0.45, "Ag2": -0.52, "Ge1": -0.18, "Ge2": -0.19, "Ge3": -1.29}, "mean_basin_volumes_Å3": {"Ca": 14.6, "Ag": 22.3, "Al": 10.1, "Ge": 24.2}}, "structure": {"cell": {"a": 4.185, "c": 11.591}, "sites": [["Ca", "2g", 0, 0.5, 0.2462], ["Ag", "1a", 0, 0, 0], ["Ag", "2g", 0, 0.5, 0.6443], ["Al", "1b", 0.5, 0.5, 0], ["Ge", "1c", 0.5, 0.5, 0.5], ["Ge", "1d", 0, 0, 0.5], ["Ge", "2g", 0, 0.5, 0.862]], "relaxed_in": "r²SCAN", "starting_structure": "a guess, made by putting other elements into a known structure and scaling its cell"}, "ground_state": {"method": "r²SCAN", "program": "our DFT code", "energy_above_hull_meV_per_atom": 71, "magnetic_order": "none"}, "run_times": {"this_property": ["Our DFT code, r²SCAN single point with Bader charges (10 atoms, 432 k-points): 30 s on 4 vCPUs (AMD EPYC)."]}}